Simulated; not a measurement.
{"reaction": "Ga(C2H5)3 + CH3 → Ga(CH3CH)(C2H5)2 + CH4", "what": "Abstraction in the gas: CH3 takes H from C.", "about": "One reaction of two uncharged molecules in the gas. The first is a precursor for atomic layer or chemical vapour deposition, a fragment of one or the product of its earlier exchanges, and the other a co-reactant, etchant, by-product or radical that it may meet. Such reactions run where doses overlap, and are only analogues of those on a surface. The reaction was listed by rule, so the same pair may react faster in another way, and its molecules may never have been made. Each is taken as a monomer, though some, such as BH3 and many of Al's, dimerise. Formulas show which atoms are joined, and no multiple bonds.", "method": {"program": "PySCF 2.15.1, in Gaussian basis sets with density fitting. Elements beyond Kr have scalar-relativistic core potentials, and lighter ones no relativity.", "search": "The learned potential OrbMol-v2 searched each molecule's shapes, conformers and spins. It sought the path from random guesses with the bonds half made, and by drawing the free molecules together, and followed each saddle down on both sides. Isomers of one complex are taken to interconvert freely.", "structures": "The lowest few forms of each molecule and the lowest path's saddles were relaxed in ωB97X-D3(BJ), in def2-TZVP with def2-SVP on C and H. So were that path's intermediates, and the reactants' complex and the deepest one where the potential binds them by over 34 kJ/mol, in one whole spin. That functional also gave the harmonic vibrations (by finite differences), the dipoles, the Mayer bond orders and the Hirshfeld charges, whose free atoms are spherical, spin-restricted Hartree–Fock ones.", "energies": "Single points on those structures in def2-TZVPD, with no counterpoise correction. ωB97M-V is the main method, and each molecule has the spin that is lowest in it. Open shells are unrestricted, and so is a singlet saddle, pair's complex or molecule with a partly filled d shell, where ωB97X-D3(BJ) finds that lower. Those states were tested for stability only in that functional, from which the others start. The d⁰ molecules of Cr, Ru and Os were tested too, unless a doubt says otherwise, but are taken as open shells only where all four functionals prefer that by 8 kJ/mol or more, since exact exchange favours it. Other singlet molecules are restricted and untested. r²SCAN has no exact exchange, and usually puts barriers too low. Spin–orbit coupling is left out, but for the levels of free O, OH and halogen atoms, which are from separate first-order PBE0 runs in our DFT code.", "thermal_terms": "Ideal gases at 1 bar, of rigid rotors with unscaled harmonic vibrations, each in one conformer. The entropy of modes under about 100 cm⁻¹ is damped by Grimme's formula. All the methods share these terms.", "rates": "Transition-state theory from the free reactants over each saddle, with Eckart's tunnelling. That is in series with their meeting, as hard spheres 5 Å across, and with the products' parting, by detailed balance with such a meeting (or for a single product, with its falling apart at kT/h). They're forward rates, in the limit of high pressure, with any complex in a steady state. An error of 10 kJ/mol changes one eightfold at 300 °C. The shared entropies' error can be tenfold too, and isn't in the spread."}, "known_errors": ["Against measurements on small molecules, ωB97M-V missed three of our five marks. Its reaction enthalpies are off by 7 kJ/mol on average (8%) in 27 cases with no transition metal, which passed, and by 20 (24%) in 14 with one, which missed. Its 16 rates of abstraction are off threefold on average, which passed. Its 12 other rates are off twentyfold, and their changes between like cases by 106%, which missed. The worst are its only two of transition metals: Ti(NMe2)4 with NH3 is ten million times too slow, for no known reason, and Fe(CO)4 with H2, which changes spin, 20,000 times too fast. Its 20 activation energies are off by 7 kJ/mol (42%), which missed. In that order CCSD(T), which lacks that Ti case, is off by 6%, 16%, elevenfold, eightfold and 21%. Four more cases have no calculated rate. Nearly all the rates are of silanes and germanes, and none is of Mo, W, Ru, Rh or Ir, nor of an exchange between centres, a silylation, an addition to an oxo or a transfer of O.", "In 47 random cases with a rate, most of them small, a separate search from other random starts gave one over ten times higher in 1 (2%), by 300,000 times, and over ten times lower in 2.", "DFT refines only the potential's lowest saddle for a stage, unless that fails. "], "molecules": {"Ga(C2H5)3": {"spin": "singlet", "reacting_bonds": ["C–H 1.11 Å, order 0.92"], "charges_e": ["Ga +0.50", "C -0.23"], "dipole_D": 0.0, "symmetry_number": 3}, "CH3": {"spin": "doublet", "dipole_D": 0.0, "symmetry_number": 6}, "Ga(CH3CH)(C2H5)2": {"spin": "doublet", "charges_e": ["Ga +0.46"], "dipole_D": 0.57, "symmetry_number": 1}, "CH4": {"spin": "singlet", "reacting_bonds": ["C–H 1.10 Å, order 1.00"], "dipole_D": 0.0, "symmetry_number": 12}}, "reaction_enthalpy_at_298_K_kJ_mol": {"ωB97M-V": -47.7, "PW6B95-D3(BJ)": -52.5, "PBE0-D3(BJ)": -48.6, "r²SCAN-D4": -48.6, "range": "4.8 kJ/mol, 10% of their mean size", "signs": "agree"}, "of_which_zero_point_kJ_mol": 6.3, "reaction_entropy_at_298_K_J_mol_K": 1.5, "ωB97M-V_reaction_free_energy_at_1_bar_kJ_mol": {"100 °C": -48.3, "200 °C": -48.4, "300 °C": -48.3, "400 °C": -48.2}, "paths": [{"whole_spin": "doublet", "tries": 224, "path": "The lowest found. A lower one may exist.", "stages": [{"saddle_between": "the reactants' complex and the products' complex, by descents on the potential, whose saddle is like this one", "imaginary_mode_cm-1": "1564i", "enthalpy_over_the_free_reactants_at_298_K_kJ_mol": {"ωB97M-V": 38.5, "PW6B95-D3(BJ)": 27.5, "PBE0-D3(BJ)": 22.3, "r²SCAN-D4": 21.7, "range": "16.8 kJ/mol, 61% of their mean size", "signs": "agree"}, "of_which_zero_point_kJ_mol": -2.7, "entropy_at_298_K_J_mol_K": -121.6, "parting": ["C–H 1.28 Å, order 0.56"], "forming": ["C–H 1.44 Å, order 0.47"], "charge_on_the_first_reactants_atoms_e": 0.02, "spin_on_them": 0.45, "structure_Å": "Ga 0.00 0.00 0.00; C 0.57 -1.89 0.08; H -0.17 -2.46 0.66; H 0.50 -2.30 -0.95; C 1.98 -2.10 0.65; H 2.05 -1.73 1.69; H 2.28 -3.16 0.66; H 2.74 -1.55 0.07; C -1.76 0.50 -0.74; H -1.59 1.20 -1.58; H -2.29 1.11 0.01; C -2.63 -0.68 -1.19; H -3.60 -0.36 -1.61; H -2.84 -1.37 -0.36; H -2.12 -1.28 -1.97; C 1.26 1.40 0.54; H 2.10 1.35 -0.43; H 1.93 1.11 1.37; C 0.79 2.84 0.63; H 0.20 3.13 -0.25; H 0.15 3.00 1.51; H 1.63 3.56 0.71; C 3.08 1.44 -1.48; H 3.99 1.79 -0.98; H 2.66 2.16 -2.18; H 3.15 0.42 -1.87"}], "lowest_complexes_found": [{"what": "the reactants' complex", "enthalpy_over_the_free_reactants_at_298_K_kJ_mol": {"ωB97M-V": -21.6, "PW6B95-D3(BJ)": -22.4, "PBE0-D3(BJ)": -22.3, "r²SCAN-D4": -24.5, "range": "2.9 kJ/mol, 13% of their mean size", "signs": "agree"}, "entropy_at_298_K_J_mol_K": -126.7, "parting": ["C–H 1.10 Å, order 0.92"], "forming": ["C–H 3.33 Å, order 0.00"], "other_bonds_between_the_two": ["Ga–C 2.56 Å, order 0.29"], "charge_on_the_first_reactants_atoms_e": -0.13, "spin_on_them": 0.17}]}], "rates": {"°C": [100, 200, 300, 400], "log10_rate_constant_cm3_per_molecule_and_s": {"ωB97M-V": [-17.5, -16.5, -15.8, -15.3], "PW6B95-D3(BJ)": [-16.0, -15.3, -14.8, -14.5], "PBE0-D3(BJ)": [-15.3, -14.8, -14.4, -14.0], "r²SCAN-D4": [-15.2, -14.7, -14.3, -14.0], "range": [2.3, 1.8, 1.5, 1.3]}, "ωB97M-V_log10_chance_per_collision": [-8.2, -7.3, -6.7, -6.2], "ωB97M-V_limited_at_300_°C_by": "a saddle", "ωB97M-V_tunnelling_factor_at_the_highest_saddle": [5.9, 2.8, 2.0, 1.7]}, "run_times": ["search over shapes, conformers and spins, with the learned potential OrbMol-v2, 4 runs (4 to 22 atoms): 9 to 76 s each on 4 vCPUs (AMD EPYC, Intel Xeon).", "ωB97X-D3(BJ) relaxations and vibrations, and single points in four functionals, in PySCF, 2 runs (21 to 22 atoms): 920 to 1,162 s each on 8 vCPUs (AMD EPYC).", "ωB97X-D3(BJ) relaxations and vibrations, and single points in four functionals, in PySCF, 2 runs (4 to 5 atoms): 15 to 17 s each on 4 vCPUs (AMD EPYC).", "search for a reaction's path, with the learned potential OrbMol-v2, 2 runs (26 atoms): 476 to 752 s each on 16 vCPUs (AMD EPYC, Intel Xeon).", "ωB97X-D3(BJ) saddle search and vibrations, and single points in four functionals, in PySCF (26 atoms): 4,589 s on 8 vCPUs (AMD EPYC).", "ωB97X-D3(BJ) relaxation of a complex, its vibrations, and single points in four functionals, in PySCF (26 atoms): 2,468 s on 8 vCPUs (AMD EPYC)."]}